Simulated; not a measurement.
{"material": "Pm-3m ScPd₃(110) on P2₁3 ZrOS(110)", "family": "metals on semiconductors and insulators", "design": {"substrate": "ZrOS", "film": "ScPd3", "fit": 1}, "method": "One abrupt interface between two stoichiometric slabs in vacuum, at 0 K, with the film strained to the substrate. Indices are on the axes of each space group's standard setting. Each crystal was relaxed beforehand in r²SCAN+rVV10 in VASP. The learned potential PET-MAD ranked its faces and endings, and with D3 chose the arrangement, and but for magnetic metals and some other magnets set the film's thinning and inner displacements and each slab's far face, which DFT holds as they are. r²SCAN+rVV10 in our DFT code (PAW, 480 eV, dipole correction) relaxed up to 6 Å on each side of the interface, and the same atoms of each slab alone, for up to three pairs of endings. The values are those of the pair with the highest work of separation less the cost of its two cuts, which is the potential's less what the bare slabs gain in DFT. Band edges are those of the unstrained bulk crystals in HSE06, plus any spin–orbit shift from r²SCAN in VASP, lined up by the atoms' potentials in each slab's middle, and followed to the interface along any field there.", "check_against_measurements": {"summary": "The barriers were compared with published measurements on 249 pairs, whatever face was measured and with a pair's two barriers related by its measured gap, and were 0.45 eV off for electrons and 0.53 for holes (root mean square), with the largest misses on wide gaps. Their differences between two substrates under one metal beat predicting none, though for electrons only narrowly without the gaps of over 5 eV, but those between two metals on one substrate didn't: they were 0.44 eV off against 0.38, though 70% of those measured at 0.2 eV or more had the right sign. The works were compared with those of 62 pairs, mostly from liquid drops on ceramics or glass and then raised by 28% (the median by which the solid metals' calculated surface energies exceed their liquids' measured surface tensions), and were 0.76 J/m² too high on average, most of all on nitrides, SiC and diamond, and their differences were worse than predicting none (1.04 against 0.54 J/m²). The dipole is unchecked. Where two metals' barriers were calculated to differ by 0.65 eV or more, the measured difference was typically a third of that, so a ranking of metals is the calculation's, and may not hold in real contacts. The 25 electron barriers that were calculated at 0.6 eV or less, with 1.5 eV or more for holes, were 0.5 eV too low on average. About a fifth of the library was added after this comparison: most of its magnets, ordered alloys and semimetals, every crystal of over 24 atoms, and those with Pr, Nd or a noble gas. Eleven electron barriers with those metals, seven of them Cr's, were then 0.77 eV off, or 0.43 without Cr on BN, which was 2.2 eV too low. Three more were stopped unfinished.", "properties": {"electron barrier": {"bar": "missed, with an error in a change of substrate of 0.63 eV, against a bar of 0.40 and 1.31 for predicting no change", "least_change_taken_as_resolved": "0.65 eV"}, "hole barrier": {"bar": "missed, with an error in a change of substrate of 0.80 eV, against a bar of 0.40 and 1.71 for predicting no change", "least_change_taken_as_resolved": "0.8 eV"}}, "failed": {"a barrier's change between two metals on one substrate": "an error of 0.44 eV, against a bar of 0.40 and 0.38 for predicting no change", "work of separation": "an error in a change of 1.04 J/m², against a bar of 0.45 and 0.54 for predicting no change"}}, "known_limit": "Against measurements of liquid metals on crystals with a gap, this method's works of separation did worse than predicting no change. They are those of ideal, clean faces, and can be many times the measured ones, above all on diamond, SiC and nitrides.", "warnings": ["Nothing tests how far the two crystals would react in time, or whether this interface could be grown. Other faces, endings or oxygen contents can give very different values."], "substrate": {"formula": "ZrOS", "space_group": "P2_13", "lattice_lengths_A": [5.708, 5.708, 5.708], "face": "(110)", "cells_in_the_ending": 1, "outer_planes_before_relaxing": "S, ZrOS at 0.7 Å, ZrO at 1.3 Å, ZrO at 2.0 Å", "on_the_relaxed_bare_face": "each element's outermost atom lies at a depth of 0.0 Å for S, 0.8 Å for O and 1.0 Å for Zr", "hse06_gap_eV": 3.48, "r2scan_rvv10_gap_without_spin_orbit_coupling_eV": 2.82, "spin_orbit_coupling_included": true, "bare_ionisation_energy_eV": 7.02, "bare_electron_affinity_eV": 3.54}, "film": {"formula": "ScPd3", "space_group": "Pm-3m", "lattice_lengths_A": [3.966, 3.966, 3.966], "face": "(110)", "cells_in_the_ending": 1, "outer_planes_before_relaxing": "Pd₂, ScPd at 1.4 Å, Pd₂ at 2.8 Å", "on_the_relaxed_bare_face": "each element's outermost atom lies at a depth of 0.0 Å for Pd and 1.3 Å for Sc", "note": "The lattice lengths are the unstrained crystal's, and the bare levels the strained film's.", "bare_work_function_eV": 4.51}, "fit": "2 cells of ScPd₃(110) on 1 of ZrOS(110), with [1-10] along [001], in 46.1 Å² and 100 atoms; the film is strained by +1.8% and +1.8% in the plane and −1.1% along its normal", "values": {"electron_barrier_eV": 0.99, "hole_barrier_eV": 2.49, "work_of_separation_J_per_m2": 1.81, "shortest_distance_across_A": 2.36, "interface_dipole_eV": -0.01}, "standard_errors": {"work_of_separation_J_per_m2": 0.04, "electron_barrier_eV": 0.07, "hole_barrier_eV": 0.07, "interface_dipole_eV": 0.29, "shortest_distance_across_A": 0.12}, "definitions": {"electron_barrier_eV": "The substrate's conduction edge less the Fermi level.", "hole_barrier_eV": "The Fermi level less the substrate's valence edge.", "work_of_separation_J_per_m2": "The energy to part the interface into two relaxed slabs, with the film still strained.", "shortest_distance_across_A": "The shortest distance between an atom of the substrate and one of the film.", "interface_dipole_eV": "How far joining raises the film's levels against the substrate's, from where a common vacuum level puts them.", "standard_errors": "Rough allowances for tied endings, a field in a slab, charge in r²SCAN's bands or a semimetal's gap on the k-mesh. They aren't statistical, and leave out the method's own error."}, "search": ["the learned potential PET-MAD, with D3's dispersion, relaxed 32 placings of 3 pairs of endings, and has a work of separation of 1.97 J/m² for this one", "ZrOS ends, before relaxing and in one cell of its face, in S, ZrOS at 0.7 Å, ZrO at 1.3 Å, ZrO at 2.0 Å", "ScPd₃ ends, before relaxing and in one cell of its face, in Pd₂, ScPd at 1.4 Å, Pd₂ at 2.8 Å"], "other_endings": ["in the same DFT with ScPd₃ ending in ScPd, Pd₂ at 1.4 Å, ScPd at 2.8 Å, which ranks 0.09 J/m² behind: electron barrier 0.84 eV, hole barrier 2.64 eV, dipole −0.59 eV and work of separation 1.72 J/m², with a bare work function of 3.79 eV for ScPd₃ and Sc–O nearest across (its joined cell's furthest atom, of Sc, moved 0.26 Å)", "in the same DFT with ScPd₃ ending in Pd, ScPd at 1.4 Å, Pd₂ at 2.8 Å (the cut goes through a plane of Pd₂, and leaves it partly filled, with Pd), which ranks 0.23 J/m² behind: electron barrier 1.03 eV, hole barrier 2.45 eV, dipole −0.40 eV and work of separation 1.77 J/m², with a bare work function of 4.17 eV for ScPd₃ and Sc–O nearest across (its joined cell's furthest atom, of Pd, moved 0.64 Å)", "another pair of endings ties with the first, in this ranking or in the potential's alone, so its values could have come first"], "bonding": "shortest distance across 2.36 Å (Pd–S, the film's atom first); contacts within 1.17 times their covalent radii and 0.7 Å of both atoms' shortest: Pd–S 10.9 per nm² at 2.36–2.84 Å, Pd–Zr 4.3 per nm² at 2.53–2.73 Å, Sc–S 2.2 per nm² at 2.70 Å", "structure": {"cell_A": [[5.708, 0.0, 0.0], [0.0, 8.072, 0.0], [0.0, 0.0, 48.0]], "symbols": "S Zr O S Zr O O Zr Zr O S S S Zr O S Zr O O Zr Zr O S S S Zr O S Zr O O Zr Zr O S S S Zr O S Zr O O Zr Zr O S S S Zr O S Zr O O Zr Zr O S S Sc Pd Pd Pd Sc Pd Pd Pd Sc Pd Pd Pd Sc Pd Pd Pd Sc Pd Pd Pd Sc Pd Pd Pd Sc Pd Pd Pd Sc Pd Pd Pd Sc Pd Pd Pd Sc Pd Pd Pd", "substrate_atoms": 60, "positions_from_the_learned_potential_A": [[5.12, 6.31, 7.44], [4.73, 0.52, 8.46], [2.35, 5.16, 8.21], [0.27, 2.59, 7.93], [3.85, 4.04, 8.77], [3.21, 1.99, 8.75], [0.64, 8.05, 9.48], [1.07, 5.97, 9.48], [1.82, 1.51, 10.18], [5.17, 4.8, 10.15], [3.31, 7.42, 10.23], [2.39, 4.02, 10.88], [5.21, 2.03, 11.48], [4.7, 4.63, 12.19], [2.31, 1.27, 12.2], [0.48, 6.72, 12.19], [3.88, 0.0, 12.77], [3.39, 6.05, 12.96], [0.54, 4.04, 13.45], [1.02, 2.02, 13.64], [1.83, 5.48, 14.21], [5.17, 0.76, 14.21], [3.33, 3.37, 14.21], [2.38, 0.0, 14.88], [5.24, 6.05, 15.56], [4.69, 0.57, 16.23], [2.31, 5.29, 16.23], [0.47, 2.69, 16.23], [3.88, 4.04, 16.8], [3.39, 2.02, 17.0], [0.54, 0.0, 17.49], [1.02, 6.05, 17.68], [1.83, 1.45, 18.25], [5.17, 4.8, 18.25], [3.33, 7.4, 18.25], [2.38, 4.04, 18.92], [5.24, 2.02, 19.6], [4.69, 4.61, 20.27], [2.31, 1.25, 20.27], [0.47, 6.72, 20.27], [3.88, 0.0, 20.84], [3.39, 6.05, 21.03], [0.54, 4.04, 21.52], [1.04, 2.04, 21.67], [1.83, 5.48, 22.27], [5.17, 0.79, 22.27], [3.33, 3.36, 22.31], [2.35, 0.0, 23.03], [5.17, 6.09, 23.56], [4.65, 0.59, 24.22], [2.29, 5.27, 24.34], [0.47, 2.7, 24.27], [3.91, 4.08, 24.9], [3.47, 2.01, 25.15], [0.3, 0.0, 25.66], [0.91, 6.05, 25.66], [1.76, 1.41, 26.12], [5.14, 4.87, 26.24], [3.08, 7.44, 26.7], [2.37, 4.0, 27.15], [2.93, 0.35, 40.5], [0.08, 0.34, 40.56], [4.34, 2.36, 39.39], [1.52, 2.36, 39.39], [0.07, 0.34, 37.92], [2.93, 0.34, 37.93], [1.5, 2.36, 36.56], [4.36, 2.36, 36.56], [2.93, 0.34, 35.18], [0.07, 0.34, 35.18], [4.35, 2.36, 33.79], [1.5, 2.36, 33.79], [0.06, 0.34, 32.4], [2.93, 0.34, 32.41], [1.51, 2.33, 31.08], [4.36, 2.34, 31.03], [2.96, 0.34, 29.53], [0.02, 0.34, 29.63], [4.17, 2.4, 28.27], [1.21, 2.35, 28.42], [2.93, 4.38, 40.5], [0.08, 4.38, 40.56], [4.34, 6.4, 39.39], [1.52, 6.4, 39.39], [0.07, 4.38, 37.92], [2.93, 4.38, 37.93], [1.5, 6.4, 36.56], [4.36, 6.4, 36.56], [2.93, 4.38, 35.18], [0.07, 4.38, 35.18], [4.35, 6.4, 33.79], [1.5, 6.4, 33.79], [0.07, 4.38, 32.42], [2.92, 4.38, 32.43], [1.49, 6.43, 31.07], [4.33, 6.43, 31.05], [2.94, 4.39, 29.69], [0.05, 4.42, 29.76], [4.46, 6.3, 28.3], [1.52, 6.4, 28.36]], "relaxed_positions_A": [[5.12, 6.31, 7.44], [4.73, 0.52, 8.46], [2.35, 5.16, 8.21], [0.27, 2.59, 7.93], [3.85, 4.04, 8.77], [3.21, 1.99, 8.75], [0.64, 8.05, 9.48], [1.07, 5.97, 9.48], [1.82, 1.51, 10.18], [5.17, 4.8, 10.15], [3.31, 7.42, 10.23], [2.39, 4.02, 10.88], [5.21, 2.03, 11.48], [4.7, 4.63, 12.19], [2.31, 1.27, 12.2], [0.48, 6.72, 12.19], [3.88, 0.0, 12.77], [3.39, 6.05, 12.96], [0.54, 4.04, 13.45], [1.02, 2.02, 13.64], [1.83, 5.48, 14.21], [5.17, 0.76, 14.21], [3.33, 3.37, 14.21], [2.38, 0.0, 14.88], [5.24, 6.05, 15.56], [4.69, 0.57, 16.23], [2.31, 5.29, 16.23], [0.47, 2.69, 16.23], [3.88, 4.04, 16.8], [3.39, 2.02, 17.0], [0.54, 0.0, 17.49], [1.02, 6.05, 17.68], [1.83, 1.45, 18.25], [5.17, 4.8, 18.25], [3.33, 7.4, 18.25], [2.38, 4.04, 18.92], [5.24, 2.02, 19.6], [4.69, 4.61, 20.27], [2.31, 1.25, 20.27], [0.47, 6.72, 20.27], [3.88, 0.0, 20.84], [3.39, 6.05, 21.03], [0.54, 4.04, 21.52], [1.03, 2.03, 21.7], [1.85, 5.47, 22.3], [5.17, 0.78, 22.27], [3.33, 3.36, 22.29], [2.37, -0.0, 23.0], [5.21, 6.08, 23.56], [4.68, 0.58, 24.27], [2.32, 5.26, 24.34], [0.5, 2.68, 24.28], [3.95, 4.07, 24.92], [3.48, 2.02, 25.1], [0.38, 0.0, 25.64], [0.96, 6.05, 25.7], [1.82, 1.42, 26.17], [5.2, 4.85, 26.23], [3.17, 7.44, 26.6], [2.43, 3.99, 27.14], [2.9, 0.38, 40.49], [0.05, 0.38, 40.56], [4.31, 2.4, 39.39], [1.49, 2.4, 39.39], [0.05, 0.38, 37.91], [2.9, 0.38, 37.92], [1.47, 2.4, 36.55], [4.33, 2.4, 36.55], [2.9, 0.38, 35.17], [0.05, 0.38, 35.17], [4.33, 2.4, 33.79], [1.47, 2.4, 33.79], [0.05, 0.39, 32.44], [2.91, 0.38, 32.41], [1.49, 2.38, 31.06], [4.36, 2.38, 31.0], [2.91, 0.37, 29.67], [0.02, 0.34, 29.61], [4.09, 2.39, 28.26], [1.15, 2.4, 28.4], [2.9, 4.42, 40.49], [0.05, 4.42, 40.56], [4.31, 6.44, 39.39], [1.49, 6.44, 39.39], [0.05, 4.42, 37.91], [2.9, 4.42, 37.92], [1.47, 6.44, 36.55], [4.33, 6.44, 36.55], [2.9, 4.42, 35.17], [0.05, 4.42, 35.17], [4.33, 6.43, 33.79], [1.47, 6.43, 33.79], [0.03, 4.42, 32.45], [2.89, 4.41, 32.42], [1.45, 6.46, 31.06], [4.31, 6.47, 31.04], [2.92, 4.42, 29.75], [0.01, 4.47, 29.74], [4.43, 6.38, 28.3], [1.54, 6.4, 28.35]], "largest_force_eV_per_A": 0.076}, "run_times": ["structure search with the learned potential PET-MAD and D3 (100 atoms): 283 s on 16 vCPUs (AMD EPYC).", "r²SCAN+rVV10 potentials and edges of a bulk crystal in our DFT code (12 atoms): 5 s on 16 vCPUs (AMD EPYC).", "HSE06 band edges of a bulk crystal in our DFT code (12 atoms): 12 s on 16 vCPUs (AMD EPYC).", "r²SCAN+rVV10 relaxation of a slab in our DFT code, 7 runs (40 to 100 atoms): 38 to 729 s each on 16 vCPUs (Intel Xeon).", "r²SCAN+rVV10 single point of a slab in our DFT code, 7 runs (40 to 100 atoms): 47 to 309 s each on 16 vCPUs (AMD EPYC, Intel Xeon)."]}